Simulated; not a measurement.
{"film": "amorphous In–Zn oxide (In:Zn = 1:5)", "defect": "one added Cl", "series": "Added Cl atoms in amorphous In–Zn oxide (In:Zn = 1:5), from site to site", "method": "Plane-wave PAW DFT in our DFT code, at the one k-point (¼, ¼, ¼) and at the film's own fixed lattice. r²SCAN found the structures, with the middle of a smooth cutoff at 330 eV in the searches and then at 540 eV. HSE06, DD-PBE0 and HISS are single points at those structures, at 510 eV. DD-PBE0 has 1/ε∞ = 0.253 of exact exchange, by the film's calculated ε∞, and HISS is a double range-separated hybrid. An even number of electrons was relaxed without spin, and then tested for a lower magnetic state in r²SCAN, but not in the hybrids. \"HSE06, relaxed\" is no single point, but has each structure converged again in HSE06. At each charge DFT relaxed starting structures about the site. Where a first round of those gave a form of the wanted sort, with an even number of electrons, a learned potential proposed more. The lowest form of that sort was taken, which needn't be the lowest in the cell. Where hops were searched, it then settled, step by step, into any lower minimum that it reaches with its charge kept, either over less than 0.2 eV or, if that minimum is no hop away, by a way no higher than its lowest hop. The film wasn't annealed about it. Only the ion Cl⁻ was searched, between the film's atoms or in the place of an O that it pushes out. The first starts lay within about 3.5 Å of the chosen O, and were followed wherever they relaxed to. A hop moves the defect by over 1.5 Å, or changes which anions are bonded to each other. It keeps its charge all the way, and in r²SCAN has a barrier back of at least 0.15 eV. Ways on which the charge leaves for a band weren't aimed at, and don't count. A move of under 2.5 Å counts only if the ion both loses a metal and gains one. Changing places with an O was hardly searched. A hop may only cross the void that it's in, and leaving that can take several times as much, so the lowest doesn't show how mobile it is. A hop's barrier is r²SCAN's highest saddle over the start, with no zero-point energy or correction for images. Where it has several, those within 0.1 eV of that one were tested too, and some lower ones, as where its prefactor is large. Its rate adds the waiting time over any of them that lengthens the wait by a quarter or more in some method. An untested one may still be the slowest. A rate is along that one way, and counts no time in any minimum but the start. A hop's end may fall further. A single hop may be undone, so these aren't the activation energies of diffusion. Climbing-image nudged elastic bands (NEBs) ran towards the likeliest neighbouring minima. A saddle was sought at each hump, and any that converged was relaxed down both sides, until saddles, or NEBs with no hump, joined the two ends, or a few rounds had run. The lowest hops found are given, with each sort of end in turn. Rates are from harmonic transition-state theory with quantum modes and no thermal expansion, times Skodje and Truhlar's tunnelling factor for a parabolic barrier. A prefactor is one saddle's rate divided by exp(−barrier/kT), so it includes the zero-point energy, which the barrier leaves out. Every method's rate has r²SCAN's prefactor, in which any other mode within 15 cm⁻¹ of zero counts as 15. The modes are the whole cell's, at the lower cutoff. Structures and charges are r²SCAN's. A way that was still unjoined after a few rounds of NEBs was dropped, unless those put it under every joined hop, in which case more were run. In, Ga and Zn count as bonded to O, F or N within 2.65, 2.35 and 2.5 Å, and to Cl within 0.35 more. Two anions are bonded within 2.1 Å, or 2.3 with Cl. A metal's count of O leaves out an added O₂. Its bond to O is broken or made if it passes that length by 0.15 Å on both sides.", "film's_making": "The film is modelled by 6 cubic, periodic and stoichiometric cells of 150 atoms, with no surface and no hydrogen of their own. A learned potential cooled each from a melt, at 30 K/ps from 1,900 to 700 K, at no pressure. Most compositions were cooled more slowly, but those like this one then tend to crystallise. 2 more of this film's cells were dropped for beginning to crystallise. r²SCAN relaxed the cells to zero pressure, though a cube keeps a shear stress of about 1 GPa, and aged them: it put a vacancy (neutral, and +2) or a proton at each O, or a hydride beside each metal atom, relaxed, undid that and relaxed again, and kept any form that was over 0.04 eV lower with no O–O or metal–metal bond. A wider search can still find lower ones. A sputtered or ALD film isn't made so, and its structure may differ.", "known_errors": "At 14 sites of seven such defects in two compositions, r²SCAN's search was repeated with about twice the starts and paths. Two, of F and Cl in an O's place, found lower starts and hadn't ended. Of the others' 14 lowest barriers, eight stayed within 0.05 eV, and six fell, by 3 to 23%, so a lower hop is often missed. Converged again in cells four times as large, in r²SCAN at the lower cutoff, 13 barriers moved by 0.06 eV (root mean square; 4% of their mean), and one of them by about 20%. Another, which moves 26 atoms, didn't converge there. At the same structures, 94 r²SCAN barriers, none of them O₂'s, differed in VASP by 0.05 eV (root mean square; 4% of their mean), and the oxide ion's by 9%. Against the RPA at the same structures, 131 barriers of F, Cl, N₂ and the oxide ion differed by 8% in r²SCAN, 4% in HSE06, 5% in DD-PBE0 and 14% in HISS (root mean squares, over their mean of 1.3 eV). These defects' prefactors weren't tested, and nor was the harmonic approximation.", "lab_check": "We know of no measured barrier or rate that is surely this defect's, so these values are unchecked.", "cell": {"atoms": "In12 Zn60 O78", "side_Å": 12.18, "film's_density_g/cm³": 5.92}, "site": "cell 5, site 147, an O that was chosen at random, apart from its cell's others", "charges": [{"charge": "−1", "start": {"it_is": "a chloride ion", "its_anions": [{"atom": "Cl", "its_metals_(and_how_many_O_each_has)": "Zn at 2.55 Å (4 O), In at 2.55 Å (5 O), Zn at 2.77 Å (4 O), Zn at 2.81 Å (4 O)", "Bader_charge_e": -0.69}]}, "search": "21 relaxations at neighbouring places, 49 NEBs and 21 saddles, some of which may be the same", "hops": [{"hop": "Cl moves to another place", "its_move_Å": 2.14, "its_metals": {"kept": "Zn2", "lost": "InZn", "gained": "Zn"}, "saddles_on_the_way": 3, "film's_change": {"furthest_move": "O by 3.22 Å", "move_over_0.5_Å": "5 O, 1 Cl and 3 Zn", "bonds_broken": "2 In–O and 7 Zn–O", "bonds_made": "2 In–O and 8 Zn–O"}, "saddle": {"its_unstable_mode_moves_most": "O", "its_anions": [{"atom": "Cl", "its_metals_(and_how_many_O_each_has)": "Zn at 2.28 Å (3 O), Zn at 2.62 Å (4 O), Zn at 2.81 Å (4 O), In at 2.95 Å (5 O)", "Bader_charge_e": -0.68}], "moving_O's_metals": "Zn at 1.85 Å (4 O), Zn at 1.89 Å (4 O), Zn at 2.29 Å (5 O)", "atoms_within_3.5_Å_of_the_moving_O_xyz": "O 0.00 0.00 0.00; Zn -1.68 -0.34 -0.70; Zn 0.75 1.52 -0.82; Zn 1.90 0.06 1.28; O 0.49 0.91 2.44; In -1.64 1.32 1.67; O -2.02 -0.96 1.57; Zn -0.22 -0.95 2.66; Zn 1.31 -2.55 0.09; O 2.62 1.23 -0.12; O 1.37 -1.78 1.93; O -2.58 1.42 -0.42; O 0.86 1.03 -2.70; O -0.50 -2.99 -0.57; O 0.76 3.28 0.11; Zn 1.65 -0.88 -2.89; Zn -1.80 -2.85 0.88", "imaginary_wavenumber_cm⁻¹": 124}, "end": {"it_is": "a chloride ion", "its_anions": [{"atom": "Cl", "its_metals_(and_how_many_O_each_has)": "Zn at 2.21 Å (3 O), Zn at 2.27 Å (3 O), Zn at 2.75 Å (3 O)", "Bader_charge_e": -0.63}]}, "end_over_the_start_eV": {"r²SCAN": 0.62, "HSE06": 0.65, "DD-PBE0": 0.66, "HISS": 0.76, "HSE06, relaxed": 0.56}, "barrier_eV": {"r²SCAN": 1.32, "HSE06": 1.45, "DD-PBE0": 1.46, "HISS": 1.62, "HSE06, relaxed": 1.45}, "barrier's_range_across_methods": {"eV": 0.3, "percent_of_their_mean": 20}, "zero-point_change_eV": -0.04, "other_saddles_that_slow_it": [{"over_r²SCAN's_highest_eV": {"r²SCAN": -0.12, "HSE06": -0.21, "DD-PBE0": -0.22, "HISS": -0.38}, "imaginary_wavenumber_cm⁻¹": 58, "zero-point_change_eV": 0.03, "prefactor_THz": {"100 °C": 1.5, "250 °C": 1.7, "400 °C": 1.9}}], "rates": {"100 °C": {"prefactor_THz": 140.0, "log10_of_the_rate_per_second": {"r²SCAN": -4.2, "HSE06": -5.5, "DD-PBE0": -5.6, "HISS": -7.8, "HSE06, relaxed": -5.4}, "range_in_decades": 3.5}, "250 °C": {"prefactor_THz": 130.0, "log10_of_the_rate_per_second": {"r²SCAN": 0.6, "HSE06": -0.1, "DD-PBE0": -0.1, "HISS": -1.5, "HSE06, relaxed": 0.0}, "range_in_decades": 2.1}, "400 °C": {"prefactor_THz": 120.0, "log10_of_the_rate_per_second": {"r²SCAN": 3.2, "HSE06": 2.8, "DD-PBE0": 2.8, "HISS": 1.9, "HSE06, relaxed": 2.8}, "range_in_decades": 1.3}}, "notes": ["Its rates count the other saddle given too, while the barrier and the prefactor beside them are those of r²SCAN's highest alone. A height over it is from single points at both saddles, as the search left them, with spin tested only at a narrow gap. Relaxed HSE06 takes HSE06's."]}, {"hop": "Cl moves to another place", "its_move_Å": 3.74, "its_metals": {"kept": "Zn2", "lost": "InZn", "gained": "InZn3"}, "saddles_on_the_way": 4, "film's_change": {"furthest_move": "Cl by 3.74 Å", "move_over_0.5_Å": "1 Cl, 5 O, 2 Zn and 1 In", "bonds_broken": "1 In–O and 4 Zn–O", "bonds_made": "1 In–O and 5 Zn–O"}, "saddle": {"its_unstable_mode_moves_most": "O", "its_anions": [{"atom": "Cl", "its_metals_(and_how_many_O_each_has)": "Zn at 2.27 Å (3 O), Zn at 2.60 Å (4 O), In at 2.75 Å (4 O)", "Bader_charge_e": -0.68}], "moving_O's_metals": "Zn at 1.84 Å (4 O), Zn at 1.89 Å (4 O), Zn at 1.90 Å (3 O)", "atoms_within_3.5_Å_of_the_moving_O_xyz": "O 0.00 0.00 0.00; Zn 0.80 0.91 -1.38; Zn -1.45 0.51 1.10; Zn 1.07 -1.57 0.14; O -0.97 2.49 0.91; O 2.55 -0.83 0.98; Cl -1.95 -2.01 0.66; O -0.64 -0.08 2.88; Zn 1.02 2.76 0.89; O 0.62 -2.83 -1.15; O 0.92 -0.19 -3.00; O 1.93 2.48 -0.84; In 1.72 -0.11 2.76; O -0.24 2.35 -2.35", "imaginary_wavenumber_cm⁻¹": 80}, "end": {"it_is": "a chloride ion", "its_anions": [{"atom": "Cl", "its_metals_(and_how_many_O_each_has)": "Zn at 2.46 Å (3 O), In at 2.60 Å (4 O), Zn at 2.71 Å (4 O), Zn at 2.75 Å (4 O), Zn at 2.79 Å (5 O), Zn at 2.80 Å (4 O)", "Bader_charge_e": -0.69}]}, "end_over_the_start_eV": {"r²SCAN": 1.62, "HSE06": 1.68, "DD-PBE0": 1.68, "HISS": 1.86, "HSE06, relaxed": 1.67}, "barrier_eV": {"r²SCAN": 2.39, "HSE06": 2.46, "DD-PBE0": 2.47, "HISS": 2.53, "HSE06, relaxed": 2.46}, "barrier's_range_across_methods": {"eV": 0.14, "percent_of_their_mean": 6}, "zero-point_change_eV": 0.01, "rates": {"100 °C": {"prefactor_THz": 10.0, "log10_of_the_rate_per_second": {"r²SCAN": -19.3, "HSE06": -20.3, "DD-PBE0": -20.3, "HISS": -21.2, "HSE06, relaxed": -20.2}, "range_in_decades": 1.8}, "250 °C": {"prefactor_THz": 11.0, "log10_of_the_rate_per_second": {"r²SCAN": -10.0, "HSE06": -10.7, "DD-PBE0": -10.7, "HISS": -11.3, "HSE06, relaxed": -10.6}, "range_in_decades": 1.3}, "400 °C": {"prefactor_THz": 12.0, "log10_of_the_rate_per_second": {"r²SCAN": -4.8, "HSE06": -5.4, "DD-PBE0": -5.4, "HISS": -5.9, "HSE06, relaxed": -5.3}, "range_in_decades": 1.0}}}], "barriers_of_the_other_hops_that_were_found,_in_r²SCAN_at_the_lower_cutoff_eV": [2.85, 2.99]}], "note_on_the_runs": "A run of rough relaxations has up to four, with the time of all and the steps of the longest.", "run_times": ["rough r²SCAN relaxations of a search, in our DFT code, 6 runs (151 atoms): 173 to 881 s each on 4 vCPUs (AMD EPYC, AMD EPYC 9755, Intel Xeon).", "rough r²SCAN bands, with their saddles and descents, in our DFT code, 49 runs (151 atoms): 175 to 4,713 s each on 4 vCPUs (AMD EPYC, AMD EPYC 9755, Intel Xeon).", "r²SCAN saddle search and single point, in our DFT code, 2 runs (151 atoms): 477 to 530 s each on 8 vCPUs (Intel Xeon).", "single points in HSE06, DD-PBE0, HISS, with the search for lower states, in our DFT code, 4 runs (151 atoms): 41 to 71 s each on one H100.", "HSE06 saddle search and single point, in our DFT code, 2 runs (151 atoms): 27 to 35 s each on one H100.", "r²SCAN relaxation and single point, in our DFT code, 2 runs (151 atoms): 162 to 426 s each on 8 vCPUs (Intel Xeon).", "HSE06 relaxation and single point, in our DFT code, 2 runs (151 atoms): 23 to 32 s each on one H100.", "the whole cell's rough r²SCAN force constants, by finite differences, in our DFT code, 5 runs (151 atoms): 134 to 177 s each on one H100.", "single points in r²SCAN, HSE06, DD-PBE0, HISS, with the search for lower states, in our DFT code, 3 runs (151 atoms): 41 to 45 s each on one H100."]}